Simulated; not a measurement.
{"material": "F-43m GaSb(111)A on P-3c1 Mg₄Nb₂O₉(0001)", "family": "junctions of semiconductors and insulators", "design": {"substrate": "Mg4Nb2O9", "film": "GaSb", "fit": 1}, "method": "One abrupt interface between two stoichiometric slabs in vacuum, at 0 K, with the film strained to the substrate. Indices are on the axes of each space group's standard setting. Each crystal was relaxed beforehand in r²SCAN+rVV10 in VASP. The learned potential PET-MAD ranked its faces and endings, and with D3 chose the arrangement, and but for magnetic metals and some other magnets set the film's thinning and inner displacements and each slab's far face, which DFT holds as they are. r²SCAN+rVV10 in our DFT code (PAW, 480 eV, dipole correction) relaxed up to 6 Å on each side of the interface, and the same atoms of each slab alone, for up to three pairs of endings. The values are those of the pair with the highest work of separation less the cost of its two cuts, which is the potential's less what the bare slabs gain in DFT. Band edges are those of the unstrained bulk crystals in HSE06, plus any spin–orbit shift from r²SCAN in VASP, lined up by the atoms' potentials in each slab's middle, and followed to the interface along any field there.", "check_against_measurements": {"summary": "The valence offsets were compared with published measurements on 103 pairs, whatever face was measured, and the conduction offsets on 40, many of them derived from measured gaps. They were 0.91 and 0.93 eV off (root mean square). Half of the valence offsets were within 0.38 eV, but 19 missed by over 1 eV, and the worst by 3.9 eV. Sorted afterwards, those with a face that is said to be made neutral by a partly filled plane, or with a warning of a field, did no better than predicting no change, and those with a gap of over 6 eV were about 1.2 eV off. The work and the dipole are unchecked. About a fifth of the library was added after this comparison: most of its magnets, ordered alloys and semimetals, every crystal of over 24 atoms, and those with Pr, Nd or a noble gas.", "properties": {"valence offset": {"bar": "missed, with a mean error in a change of 0.92 eV, against a bar of 0.35 and 1.76 for predicting no change", "least_change_taken_as_resolved": "0.95 eV"}, "conduction offset": {"bar": "missed, with a mean error in a change of 0.70 eV, against a bar of 0.35 and 1.42 for predicting no change", "least_change_taken_as_resolved": "0.95 eV"}}}, "known_limit": "Our DFT code often warns that a k-mesh, which is shifted off Γ, lacks the crystal's symmetry. For 107 bulk crystals with that warning, the HSE06 gaps were within 0.1 eV of VASP's. Its effect on the slabs is untested.", "warnings": ["Only those faces of Mg₄Nb₂O₉ that have small cells were tried, so it may have one of lower energy.", "Nothing tests how far the two crystals would react in time, or whether this interface could be grown. Other faces, endings or oxygen contents can give very different values."], "caution": "Some of these results are doubtful; see the notes after them.", "substrate": {"formula": "Mg4Nb2O9", "space_group": "P-3c1", "lattice_lengths_A": [5.138, 5.138, 13.939], "face": "(0001)", "cells_in_the_ending": 1, "outer_planes_before_relaxing": "Mg, O₃ at 0.9 Å, Nb at 1.7 Å, Mg at 2.4 Å", "on_the_relaxed_bare_face": "each element's outermost atom lies at a depth of 0.0 Å for Mg, 0.4 Å for O and 1.2 Å for Nb", "hse06_gap_eV": 5.25, "r2scan_rvv10_gap_without_spin_orbit_coupling_eV": 4.14, "spin_orbit_coupling_included": true, "bare_ionisation_energy_eV": 7.07, "bare_electron_affinity_eV": 1.82}, "film": {"formula": "GaSb", "space_group": "F-43m", "lattice_lengths_A": [6.11, 6.11, 6.11], "face": "(111)A", "cells_in_the_ending": 4, "outer_planes_before_relaxing": "Ga₃, Sb₄ at 0.9 Å", "on_the_relaxed_bare_face": "each element's outermost atom lies at a depth of 0.0 Å for Ga and 0.0 Å for Sb", "note": "The lattice lengths are the unstrained crystal's, and the bare levels the strained film's.", "hse06_gap_eV": 0.61, "r2scan_rvv10_gap_without_spin_orbit_coupling_eV": 0.49, "spin_orbit_coupling_included": true, "bare_ionisation_energy_eV": 4.33, "bare_electron_affinity_eV": 3.72}, "fit": "4 cells of GaSb(111)A on 3 of Mg₄Nb₂O₉(0001), with [1-10] along [1-100], in 68.6 Å² and 191 atoms; the film is strained by +3.0% and +3.0% in the plane and −1.3% along its normal", "values": {"valence_offset_eV": 4.13, "conduction_offset_eV": -0.5, "work_of_separation_J_per_m2": 0.75, "shortest_distance_across_A": 2.12, "interface_dipole_eV": 1.39, "alignment": "straddling (type I), with the lower conduction edge in GaSb and the higher valence edge in GaSb"}, "standard_errors": {"valence_offset_eV": 0.05, "conduction_offset_eV": 0.05, "interface_dipole_eV": 0.05}, "definitions": {"valence_offset_eV": "The film's valence edge less the substrate's.", "conduction_offset_eV": "The film's conduction edge less the substrate's.", "work_of_separation_J_per_m2": "The energy to part the interface into two relaxed slabs, with the film still strained.", "shortest_distance_across_A": "The shortest distance between an atom of the substrate and one of the film.", "interface_dipole_eV": "How far joining raises the film's levels against the substrate's, from where a common vacuum level puts them.", "standard_errors": "Rough allowances for tied endings, a field in a slab, charge in r²SCAN's bands or a semimetal's gap on the k-mesh. They aren't statistical, and leave out the method's own error."}, "search": ["the learned potential PET-MAD, with D3's dispersion, relaxed 32 placings of 2 pairs of endings, and has a work of separation of 0.76 J/m² for this one", "Mg₄Nb₂O₉ ends, before relaxing and in one cell of its face, in Mg, O₃ at 0.9 Å, Nb at 1.7 Å, Mg at 2.4 Å", "GaSb(111)A is made neutral by a partly filled outer plane, and ends, before relaxing and in 4 cells of its face, in Ga₃, Sb₄ at 0.9 Å"], "other_endings": ["in the same DFT with GaSb ending in Sb, Ga₄ at 2.6 Å, which ranks 0.57 J/m² behind: valence offset +2.50 eV, conduction offset −2.14 eV, dipole −0.06 eV and work of separation 0.37 J/m², with a bare ionisation energy of 4.51 eV for GaSb and Sb–O nearest across (its joined cell's furthest atom, of Sb, moved 1.73 Å; less sure, for a field in a slab, a rearranged joined cell and a rearranged bare slab)"], "bonding": "shortest distance across 2.12 Å (Ga–O, the film's atom first); contacts within 1.17 times their covalent radii and 0.7 Å of both atoms' shortest: Ga–O 4.4 per nm² at 2.12–2.13 Å, Sb–Mg 4.4 per nm² at 2.99–3.01 Å", "structure": {"cell_A": [[0.0, 8.899, 0.0], [-7.707, -4.449, 0.0], [0.0, 0.0, 60.48]], "symbols": "Mg O O O Nb Mg O O O Mg Nb O O O Mg Mg O O O Nb Mg O O O Mg Nb O O O Mg Mg O O O Nb Mg O O O Mg Nb O O O Mg Mg O O O Nb Mg O O O Mg Nb O O O Mg Mg O O O Nb Mg O O O Mg Nb O O O Mg Mg O O O Nb Mg O O O Mg Nb O O O Mg Mg O O O Nb Mg O O O Mg Nb O O O Mg Mg O O O Nb Mg O O O Mg Nb O O O Mg Mg O O O Nb Mg O O O Mg Nb O O O Mg Ga Sb Sb Sb Sb Ga Ga Ga Ga Sb Sb Sb Sb Ga Ga Ga Ga Sb Sb Sb Sb Ga Ga Ga Ga Sb Sb Sb Sb Ga Ga Ga Ga Sb Sb Sb Sb Ga Ga Ga Ga Sb Sb Sb Sb Ga Ga Ga Ga Sb Sb Sb Sb Ga Ga Ga", "substrate_atoms": 135, "positions_from_the_learned_potential_A": [[-5.14, 2.96, 7.61], [-0.95, 1.39, 7.95], [-3.46, 0.13, 7.95], [-3.3, 2.92, 7.95], [-5.14, -0.0, 8.77], [-2.57, 1.48, 9.34], [-6.95, 3.15, 10.27], [-4.39, 1.3, 10.27], [-1.51, -0.01, 10.27], [-5.14, 2.97, 11.13], [-5.14, -0.0, 11.78], [-3.54, 3.03, 12.59], [-5.99, 4.32, 12.59], [-5.88, 1.55, 12.59], [-2.57, 1.48, 13.54], [-5.14, 2.97, 13.99], [-4.17, 1.42, 14.94], [-1.72, 0.13, 14.94], [-1.82, 2.9, 14.94], [-5.14, -0.0, 15.74], [-2.57, 1.48, 16.43], [-5.88, 1.29, 17.25], [-3.31, 3.16, 17.25], [-3.65, -0.0, 17.25], [-5.14, 2.97, 18.07], [-5.14, -0.0, 18.76], [-6.74, 3.03, 19.56], [-4.28, 4.32, 19.56], [-4.39, 1.55, 19.56], [-2.57, 1.48, 20.51], [-5.14, 2.97, 20.96], [-0.97, 1.42, 21.91], [-3.42, 0.13, 21.91], [-3.32, 2.9, 21.91], [-5.14, -0.04, 22.71], [-2.57, 1.48, 23.26], [-6.98, 3.16, 24.19], [-4.24, 1.33, 24.41], [-1.6, 0.11, 24.4], [-5.12, 3.0, 25.18], [-5.25, 0.04, 25.73], [-3.48, 3.14, 26.7], [-5.95, 4.41, 26.39], [-5.99, 1.54, 26.47], [-2.57, 1.49, 25.97], [-0.0, 2.96, 7.61], [-3.52, 5.84, 7.95], [-6.03, 4.58, 7.95], [-5.87, -1.52, 7.95], [-0.0, 8.9, 8.77], [-5.14, 5.93, 9.34], [-1.81, 3.15, 10.27], [-6.96, -3.14, 10.27], [-4.07, 4.44, 10.27], [-0.0, 2.97, 11.13], [-7.71, 4.45, 11.78], [-6.11, -1.42, 12.59], [-0.85, 4.32, 12.59], [-0.75, 1.55, 12.59], [-5.14, -2.97, 13.54], [-0.0, 2.97, 13.99], [-6.74, -3.03, 14.94], [-4.28, 4.58, 14.94], [-4.39, -1.55, 14.94], [0.0, 0.0, 15.74], [-5.14, -2.97, 16.43], [-0.75, 1.29, 17.25], [-5.88, -1.29, 17.25], [-6.22, 4.45, 17.25], [-0.0, 2.97, 18.07], [0.0, 0.0, 18.76], [-1.6, 3.03, 19.56], [-6.85, -0.13, 19.56], [-6.96, -2.9, 19.56], [-5.14, -2.97, 20.51], [-0.0, 2.97, 20.96], [-3.54, 5.87, 21.91], [-5.99, 4.58, 21.91], [-5.88, -1.55, 21.91], [-7.67, 4.47, 22.71], [-5.14, 5.93, 23.48], [-1.87, 3.01, 24.4], [-7.01, -3.16, 24.18], [-4.03, 4.41, 24.18], [-7.69, -1.51, 25.18], [-7.68, 4.34, 25.74], [-6.06, -1.49, 26.39], [-0.81, 4.42, 26.47], [-0.69, 1.45, 26.7], [-5.14, -2.96, 27.28], [-2.57, 7.41, 7.61], [-6.09, 1.39, 7.95], [-0.89, 4.58, 7.95], [-0.73, 7.37, 7.95], [-2.57, 4.45, 8.77], [-0.0, 5.93, 9.34], [-4.38, -1.3, 10.27], [-1.83, 5.75, 10.27], [-6.64, -0.01, 10.27], [-2.57, -1.48, 11.13], [-2.57, 4.45, 11.78], [-0.97, 7.48, 12.59], [-3.42, -0.13, 12.59], [-3.32, 6.0, 12.59], [-7.71, 1.48, 13.54], [-2.57, 7.42, 13.99], [-1.6, 5.87, 14.94], [-6.85, 0.13, 14.94], [-6.96, 2.9, 14.94], [-2.57, 4.45, 15.74], [-7.71, 1.48, 16.43], [-3.31, 5.74, 17.25], [-0.75, 7.61, 17.25], [-1.08, 4.45, 17.25], [-2.57, 7.42, 18.07], [-2.57, 4.45, 18.76], [-4.17, -1.42, 19.56], [-1.72, -0.13, 19.56], [-1.82, 6.0, 19.56], [-7.71, 1.48, 20.51], [-2.57, 7.42, 20.96], [-6.11, 1.42, 21.91], [-0.85, 4.58, 21.91], [-0.75, 7.35, 21.91], [-2.6, 4.47, 22.71], [-7.71, 1.48, 23.36], [-4.37, -1.25, 24.18], [-1.82, 5.72, 24.19], [-6.61, 0.02, 24.19], [-2.6, -1.48, 25.18], [-2.49, 4.54, 25.74], [-0.9, 7.4, 26.47], [-3.54, -0.13, 26.7], [-3.41, 6.0, 26.39], [-0.0, 5.94, 27.5], [-2.6, 6.02, 52.87], [-2.57, 5.94, 50.12], [-2.57, 1.48, 50.38], [-6.43, -0.75, 50.37], [-6.44, 3.72, 50.37], [-7.61, 1.48, 49.47], [-0.01, 1.49, 49.48], [-3.91, -0.65, 49.47], [-3.91, 3.62, 49.47], [-7.7, 1.49, 46.77], [-0.0, 1.49, 46.78], [-3.86, -0.73, 46.77], [-3.86, 3.71, 46.78], [-5.14, 1.49, 45.95], [-5.14, -2.96, 45.95], [-1.28, -0.74, 45.95], [-1.28, 3.71, 45.95], [-5.14, 1.49, 43.3], [-5.14, -2.96, 43.3], [-1.29, -0.74, 43.3], [-1.29, 3.71, 43.3], [-2.57, 1.49, 42.47], [-2.57, 5.94, 42.47], [-6.42, 3.71, 42.47], [-6.42, -0.74, 42.47], [-2.57, 1.49, 39.82], [-2.57, 5.94, 39.82], [-6.42, 3.71, 39.82], [-6.42, -0.74, 39.82], [-0.0, 1.49, 38.99], [-0.0, 5.94, 38.99], [-3.85, 3.71, 38.99], [-3.85, -0.74, 38.99], [-0.0, 1.49, 36.34], [-0.0, 5.94, 36.34], [-3.85, 3.71, 36.34], [-3.85, -0.74, 36.34], [-5.14, -2.96, 35.51], [-5.14, 1.49, 35.51], [-1.28, 3.71, 35.51], [-1.28, -0.74, 35.51], [-5.14, -2.96, 32.85], [-5.18, 1.49, 32.87], [-1.26, 3.75, 32.86], [-1.27, 8.13, 32.87], [-2.59, 5.94, 31.95], [-2.57, 1.49, 32.25], [-6.4, -0.76, 31.94], [-6.41, 3.74, 31.94], [-2.44, 5.9, 29.31], [-2.57, 1.49, 29.65], [-6.45, -0.61, 29.31], [-6.51, 3.62, 29.31], [-0.1, 1.56, 28.69], [-3.74, -0.69, 28.69], [-3.86, 3.59, 28.69]], "relaxed_positions_A": [[-5.14, 2.96, 7.61], [-0.95, 1.39, 7.95], [-3.46, 0.13, 7.95], [-3.3, 2.92, 7.95], [-5.14, -0.0, 8.77], [-2.57, 1.48, 9.34], [-6.95, 3.15, 10.27], [-4.39, 1.3, 10.27], [-1.51, -0.01, 10.27], [-5.14, 2.97, 11.13], [-5.14, -0.0, 11.78], [-3.54, 3.03, 12.59], [-5.99, 4.32, 12.59], [-5.88, 1.55, 12.59], [-2.57, 1.48, 13.54], [-5.14, 2.97, 13.99], [-4.17, 1.42, 14.94], [-1.72, 0.13, 14.94], [-1.82, 2.9, 14.94], [-5.14, 0.0, 15.74], [-2.57, 1.48, 16.43], [-5.88, 1.29, 17.25], [-3.31, 3.16, 17.25], [-3.65, 0.0, 17.25], [-5.14, 2.97, 18.07], [-5.14, 0.0, 18.76], [-6.74, 3.03, 19.56], [-4.28, 4.32, 19.56], [-4.39, 1.55, 19.56], [-2.57, 1.48, 20.51], [-5.14, 2.97, 20.96], [-0.97, 1.42, 21.91], [-3.42, 0.13, 21.91], [-3.32, 2.9, 21.91], [-5.14, -0.04, 22.73], [-2.57, 1.48, 23.25], [-6.98, 3.16, 24.19], [-4.24, 1.33, 24.39], [-1.6, 0.11, 24.39], [-5.13, 2.99, 25.19], [-5.24, 0.03, 25.75], [-3.5, 3.12, 26.68], [-5.95, 4.41, 26.39], [-6.0, 1.53, 26.47], [-2.57, 1.48, 25.98], [-0.0, 2.96, 7.61], [-3.52, 5.84, 7.95], [-6.03, 4.58, 7.95], [-5.87, -1.52, 7.95], [-0.0, 8.9, 8.77], [-5.14, 5.93, 9.34], [-1.81, 3.15, 10.27], [-6.96, -3.14, 10.27], [-4.07, 4.44, 10.27], [-0.0, 2.97, 11.13], [-7.71, 4.45, 11.78], [-6.11, -1.42, 12.59], [-0.85, 4.32, 12.59], [-0.75, 1.55, 12.59], [-5.14, -2.97, 13.54], [0.0, 2.97, 13.99], [-6.74, -3.03, 14.94], [-4.28, 4.58, 14.94], [-4.39, -1.55, 14.94], [0.0, 0.0, 15.74], [-5.14, -2.97, 16.43], [-0.75, 1.29, 17.25], [-5.88, -1.29, 17.25], [-6.22, 4.45, 17.25], [0.0, 2.97, 18.07], [0.0, 0.0, 18.76], [-1.6, 3.03, 19.56], [-6.85, -0.13, 19.56], [-6.96, -2.9, 19.56], [-5.14, -2.97, 20.51], [0.0, 2.97, 20.96], [-3.54, 5.87, 21.91], [-5.99, 4.58, 21.91], [-5.88, -1.55, 21.91], [-7.67, 4.47, 22.73], [-5.14, 5.93, 23.49], [-1.87, 3.01, 24.39], [-7.01, -3.15, 24.18], [-4.04, 4.4, 24.18], [-7.69, -1.51, 25.19], [-7.68, 4.35, 25.75], [-6.05, -1.5, 26.38], [-0.81, 4.42, 26.47], [-0.69, 1.46, 26.68], [-5.14, -2.96, 27.31], [-2.57, 7.41, 7.61], [-6.09, 1.39, 7.95], [-0.89, 4.58, 7.95], [-0.73, 7.37, 7.95], [-2.57, 4.45, 8.77], [-0.0, 5.93, 9.34], [-4.38, -1.3, 10.27], [-1.83, 5.75, 10.27], [-6.64, -0.01, 10.27], [-2.57, -1.48, 11.13], [-2.57, 4.45, 11.78], [-0.97, 7.48, 12.59], [-3.42, -0.13, 12.59], [-3.32, 6.0, 12.59], [-7.71, 1.48, 13.54], [-2.57, 7.42, 13.99], [-1.6, 5.87, 14.94], [-6.85, 0.13, 14.94], [-6.96, 2.9, 14.94], [-2.57, 4.45, 15.74], [-7.71, 1.48, 16.43], [-3.31, 5.74, 17.25], [-0.75, 7.61, 17.25], [-1.08, 4.45, 17.25], [-2.57, 7.42, 18.07], [-2.57, 4.45, 18.76], [-4.17, -1.42, 19.56], [-1.72, -0.13, 19.56], [-1.82, 6.0, 19.56], [-7.71, 1.48, 20.51], [-2.57, 7.42, 20.96], [-6.11, 1.42, 21.91], [-0.85, 4.58, 21.91], [-0.75, 7.35, 21.91], [-2.6, 4.47, 22.73], [-7.71, 1.48, 23.37], [-4.36, -1.25, 24.18], [-1.82, 5.72, 24.19], [-6.62, 0.01, 24.19], [-2.6, -1.49, 25.19], [-2.49, 4.52, 25.75], [-0.9, 7.38, 26.47], [-3.53, -0.13, 26.68], [-3.42, 5.99, 26.38], [-0.0, 5.92, 27.55], [-2.59, 6.05, 52.9], [-2.56, 5.96, 50.14], [-2.55, 1.51, 50.4], [-6.42, -0.72, 50.39], [-6.42, 3.74, 50.39], [-7.6, 1.51, 49.49], [0.0, 1.51, 49.5], [-3.9, -0.63, 49.49], [-3.9, 3.65, 49.49], [-7.69, 1.51, 46.8], [0.01, 1.51, 46.8], [-3.84, -0.71, 46.8], [-3.84, 3.73, 46.8], [-5.13, 1.51, 45.98], [-5.13, -2.94, 45.98], [-1.27, -0.71, 45.98], [-1.27, 3.74, 45.98], [-5.13, 1.51, 43.33], [-5.13, -2.94, 43.33], [-1.27, -0.71, 43.33], [-1.27, 3.74, 43.33], [-2.56, 1.51, 42.49], [-2.56, 5.96, 42.49], [-6.41, 3.74, 42.49], [-6.41, -0.71, 42.49], [-2.56, 1.51, 39.84], [-2.56, 5.96, 39.84], [-6.41, 3.74, 39.84], [-6.41, -0.71, 39.84], [0.01, 1.51, 39.01], [0.01, 5.96, 39.01], [-3.84, 3.74, 39.01], [-3.84, -0.71, 39.01], [0.01, 1.51, 36.36], [0.01, 5.96, 36.36], [-3.84, 3.74, 36.36], [-3.84, -0.71, 36.36], [-5.13, -2.94, 35.53], [-5.13, 1.51, 35.53], [-1.27, 3.74, 35.53], [-1.27, -0.71, 35.53], [-5.14, -2.96, 32.87], [-5.17, 1.5, 32.88], [-1.25, 3.76, 32.88], [-1.27, 8.13, 32.88], [-2.61, 5.93, 31.97], [-2.56, 1.5, 32.26], [-6.39, -0.76, 31.97], [-6.42, 3.75, 31.97], [-2.44, 5.9, 29.31], [-2.56, 1.51, 29.63], [-6.43, -0.59, 29.31], [-6.56, 3.59, 29.31], [-0.07, 1.56, 28.71], [-3.73, -0.69, 28.71], [-3.9, 3.61, 28.71]], "largest_force_eV_per_A": 0.071}, "notes_on_the_results": {"warnings": ["The slab of GaSb carries a field, by which its levels are put 0.34 eV lower at the interface than in its middle. The values are less sure for that.", "Alone, the slab of GaSb has states deep in its gap, as a face that isn't fully reconstructed does. Its bare levels, the dipole and the work may therefore be far from a real surface's, and so may the line-up where the crystals hardly bond.", "The joined cell has next to no gap in r²SCAN, so the offsets depend on how the states there are filled.", "The joined cell has rearranged, moving an atom of Mg in Mg₄Nb₂O₉ by 1.5 Å, and another search could end elsewhere.", "Alone, the slab of Mg₄Nb₂O₉ has rearranged, moving an atom of Mg by 1.6 Å, much as in the joined cell. Its bare levels are that slab's, and the work is measured against it."]}, "run_times": ["structure search with the learned potential PET-MAD and D3 (191 atoms): 652 s on 16 vCPUs (AMD EPYC).", "r²SCAN+rVV10 potentials and edges of a bulk crystal in our DFT code, 2 runs (2 to 30 atoms): 4 to 8 s each on 16 vCPUs (AMD EPYC).", "HSE06 band edges of a bulk crystal in our DFT code (30 atoms): 11 s on 60 vCPUs (AMD EPYC).", "HSE06 band edges of a bulk crystal in our DFT code (2 atoms): 8 s on 16 vCPUs (AMD EPYC).", "r²SCAN+rVV10 relaxation of a slab in our DFT code, 5 runs (56 to 191 atoms): 64 to 596 s each on 16 vCPUs (AMD EPYC, Intel Xeon).", "r²SCAN+rVV10 single point of a slab in our DFT code, 5 runs (56 to 191 atoms): 86 to 496 s each on 16 vCPUs (Intel Xeon)."]}